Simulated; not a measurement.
{"series": "Pairs of Be on a site of Ga with a defect on a site of As in zinc-blende GaAs, at the charge 0", "what_changes": "the partner", "about": "These values are gathered from the members' own records, and the series may have further members that aren't given here. A pair of members is compared in the methods that have both. The methods disagree on it if two put it in opposite orders, each by more than any stated margin, and it's otherwise too close to tell if one is within that margin. Signs are counted likewise. A percentage is null where the mean size is within the margin. Agreement between methods doesn't show that they're right.", "quantities": [{"quantity": "the relaxation volume, in Å³", "methods_and_checks": ["Plane-wave PAW DFT, from supercells' stresses, with each method on its own lattice. Against measurements, and as a share of their mean size, HSE06 missed the volumes of 12 dopants in Si, Ge, GaAs and diamond by 20% on average, the pressure shifts of 16 levels in Si, Ge, GaAs and InP by 19%, and the traceless dipoles of 6 defects in Si and diamond by 26%, with every clear sign right. Most of those levels' shifts are largely the band's own. No other host was checked, and so no oxide or nitride."], "members": [{"member": "Ga on a site of As", "HSE06": -1.2, "DD-r²SCAN": -1.5, "r²SCAN": -2.3}, {"member": "O on a site of As", "HSE06": -25.6, "DD-r²SCAN": -24.8, "r²SCAN": -25.0}, {"member": "S on a site of As", "HSE06": -17.0, "DD-r²SCAN": -15.9, "r²SCAN": -16.2}, {"member": "Se on a site of As", "HSE06": -10.8, "DD-r²SCAN": -9.8, "r²SCAN": -10.0}, {"member": "Te on a site of As", "HSE06": -1.1, "DD-r²SCAN": -0.1, "r²SCAN": -0.1}, {"member": "a vacancy of As", "HSE06": -18.9, "DD-r²SCAN": -18.4, "r²SCAN": -18.8}], "agreement": {"margin": 0.7, "all methods": {"on_each_member's_sign": {"agree": 5, "disagree": 0, "too_close_to_tell": 1}, "on_each_pair's_order": {"agree": 14, "disagree": 0, "too_close_to_tell": 1}}, "DD-r²SCAN against HSE06": {"on_each_member's_sign": {"agree": 5, "disagree": 0, "too_close_to_tell": 1}, "on_each_pair's_order": {"agree": 14, "disagree": 0, "too_close_to_tell": 1}, "mean_difference": 0.683, "mean_absolute_difference_as_percent_of_the_mean_size": 6.3, "mean_absolute_difference_in_changes_between_members_as_percent_of_their_mean_size": 4.8}, "r²SCAN against HSE06": {"on_each_member's_sign": {"agree": 5, "disagree": 0, "too_close_to_tell": 1}, "on_each_pair's_order": {"agree": 14, "disagree": 0, "too_close_to_tell": 1}, "mean_difference": 0.367, "mean_absolute_difference_as_percent_of_the_mean_size": 5.9, "mean_absolute_difference_in_changes_between_members_as_percent_of_their_mean_size": 7.0}}}]}